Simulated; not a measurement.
{"material": "I-4 Ti₃Ge(100) on Pmc2₁ AlInN₂(010) [wurtzite (10-10)]", "family": "metals on semiconductors and insulators", "design": {"substrate": "AlInN2", "film": "Ti3Ge", "fit": 1}, "method": "One abrupt interface between two stoichiometric slabs in vacuum, at 0 K, with the film strained to the substrate. Indices are on the axes of each space group's standard setting. Each crystal was relaxed beforehand in r²SCAN+rVV10 in VASP. The learned potential PET-MAD ranked its faces and endings, and with D3 chose the arrangement, and but for magnetic metals and some other magnets set the film's thinning and inner displacements and each slab's far face, which DFT holds as they are. r²SCAN+rVV10 in our DFT code (PAW, 480 eV, dipole correction) relaxed up to 6 Å on each side of the interface, and the same atoms of each slab alone, for up to three pairs of endings. The values are those of the pair with the highest work of separation less the cost of its two cuts, which is the potential's less what the bare slabs gain in DFT. Band edges are those of the unstrained bulk crystals in HSE06, plus any spin–orbit shift from r²SCAN in VASP, lined up by the atoms' potentials in each slab's middle, and followed to the interface along any field there.", "check_against_measurements": {"summary": "The barriers were compared with published measurements on 249 pairs, whatever face was measured and with a pair's two barriers related by its measured gap, and were 0.45 eV off for electrons and 0.53 for holes (root mean square), with the largest misses on wide gaps. Their differences between two substrates under one metal beat predicting none, though for electrons only narrowly without the gaps of over 5 eV, but those between two metals on one substrate didn't: they were 0.44 eV off against 0.38, though 70% of those measured at 0.2 eV or more had the right sign. The works were compared with those of 62 pairs, mostly from liquid drops on ceramics or glass and then raised by 28% (the median by which the solid metals' calculated surface energies exceed their liquids' measured surface tensions), and were 0.76 J/m² too high on average, most of all on nitrides, SiC and diamond, and their differences were worse than predicting none (1.04 against 0.54 J/m²). The dipole is unchecked. Where two metals' barriers were calculated to differ by 0.65 eV or more, the measured difference was typically a third of that, so a ranking of metals is the calculation's, and may not hold in real contacts. The 25 electron barriers that were calculated at 0.6 eV or less, with 1.5 eV or more for holes, were 0.5 eV too low on average. About a fifth of the library was added after this comparison: most of its magnets, ordered alloys and semimetals, every crystal of over 24 atoms, and those with Pr, Nd or a noble gas. Eleven electron barriers with those metals, seven of them Cr's, were then 0.77 eV off, or 0.43 without Cr on BN, which was 2.2 eV too low. Three more were stopped unfinished.", "properties": {"electron barrier": {"bar": "missed, with an error in a change of substrate of 0.63 eV, against a bar of 0.40 and 1.31 for predicting no change", "least_change_taken_as_resolved": "0.65 eV"}, "hole barrier": {"bar": "missed, with an error in a change of substrate of 0.80 eV, against a bar of 0.40 and 1.71 for predicting no change", "least_change_taken_as_resolved": "0.8 eV"}}, "failed": {"a barrier's change between two metals on one substrate": "an error of 0.44 eV, against a bar of 0.40 and 0.38 for predicting no change", "work of separation": "an error in a change of 1.04 J/m², against a bar of 0.45 and 0.54 for predicting no change"}}, "known_limit": "Against measurements of liquid metals on crystals with a gap, this method's works of separation did worse than predicting no change. They are those of ideal, clean faces, and can be many times the measured ones, above all on diamond, SiC and nitrides.", "warnings": ["Under this face, AlInN₂'s ordered cell has planes with unlike shares of In and Al, where a random alloy's are alike. So its bare levels and the values belong to this ordering and ending, and needn't be the alloy's.", "AlInN₂ is a small ordered cell, which stands for a crystal whose mixed atoms are usually disordered. Its gap and band edges may differ from a random one's by a few tenths of an eV.", "Nothing tests how far the two crystals would react in time, or whether this interface could be grown. Other faces, endings or oxygen contents can give very different values."], "caution": "Some of these results are doubtful; see the notes after them.", "substrate": {"formula": "AlInN2", "space_group": "Pmc2_1", "lattice_lengths_A": [3.288, 5.762, 5.368], "face": "(010)", "cells_in_the_ending": 1, "outer_planes_before_relaxing": "InN, AlN at 1.0 Å, AlN at 2.7 Å", "on_the_relaxed_bare_face": "each element's outermost atom lies at a depth of 0.0 Å for N, 0.1 Å for In and 0.8 Å for Al", "hse06_gap_eV": 2.51, "r2scan_rvv10_gap_without_spin_orbit_coupling_eV": 1.75, "spin_orbit_coupling_included": true, "bare_ionisation_energy_eV": 6.04, "bare_electron_affinity_eV": 3.53}, "film": {"formula": "Ti3Ge", "space_group": "I-4", "lattice_lengths_A": [10.184, 10.184, 5.129], "face": "(100)", "cells_in_the_ending": 1, "outer_planes_before_relaxing": "TiGe, Ti₂ at 0.7 Å, Ti at 1.2 Å, TiGe at 1.7 Å", "on_the_relaxed_bare_face": "each element's outermost atom lies at a depth of 0.0 Å for Ge and 0.1 Å for Ti", "note": "The lattice lengths are the unstrained crystal's, and the bare levels the strained film's.", "bare_work_function_eV": 3.92}, "fit": "1 cell of Ti₃Ge(100) on 3 of AlInN₂(010), with [001] along [001], in 53.0 Å² and 144 atoms; the film is strained by +4.7% and −3.1% in the plane and +0.1% along its normal", "values": {"electron_barrier_eV": 0.67, "hole_barrier_eV": 1.84, "work_of_separation_J_per_m2": 3.38, "shortest_distance_across_A": 1.85, "interface_dipole_eV": -0.28}, "standard_errors": {}, "definitions": {"electron_barrier_eV": "The substrate's conduction edge less the Fermi level.", "hole_barrier_eV": "The Fermi level less the substrate's valence edge.", "work_of_separation_J_per_m2": "The energy to part the interface into two relaxed slabs, with the film still strained.", "shortest_distance_across_A": "The shortest distance between an atom of the substrate and one of the film.", "interface_dipole_eV": "How far joining raises the film's levels against the substrate's, from where a common vacuum level puts them."}, "search": ["the learned potential PET-MAD, with D3's dispersion, relaxed 48 placings of 3 pairs of endings, and has a work of separation of 3.43 J/m² for this one", "AlInN₂ ends, before relaxing and in one cell of its face, in InN, AlN at 1.0 Å, AlN at 2.7 Å", "Ti₃Ge ends, before relaxing and in one cell of its face, in TiGe, Ti₂ at 0.7 Å, Ti at 1.2 Å, TiGe at 1.7 Å", "AlInN₂'s indices are on its ordered cell's axes, and its (010) is the (10-10) face of its parent wurtzite"], "other_endings": ["in the same DFT with Ti₃Ge ending in Ti₂, TiGe at 0.8 Å, TiGe at 1.4 Å, Ti₂ at 2.1 Å, which ranks 0.16 J/m² behind: electron barrier 0.00 eV, hole barrier 2.52 eV, dipole +0.00 eV and work of separation 3.33 J/m², with a bare work function of 3.52 eV for Ti₃Ge and Ti–N nearest across (its joined cell's furthest atom, of Ti, moved 0.64 Å; less sure, for charge in r²SCAN's own bands and a negative barrier)", "in the same DFT with Ti₃Ge ending in Ti, TiGe at 0.5 Å, Ti at 0.7 Å, TiGe at 1.5 Å, which ranks 0.20 J/m² behind: electron barrier 0.55 eV, hole barrier 1.96 eV, dipole −0.46 eV and work of separation 3.31 J/m², with a bare work function of 3.62 eV for Ti₃Ge and Ti–N nearest across (its joined cell's furthest atom, of Ti, moved 1.07 Å)"], "bonding": "shortest distance across 1.85 Å (Ti–N, the film's atom first); contacts within 1.17 times their covalent radii and 0.7 Å of both atoms' shortest: Ti–N 5.7 per nm² at 1.85–1.89 Å, Ti–In 7.6 per nm² at 3.01–3.28 Å, Ge–In 1.9 per nm² at 3.04 Å", "structure": {"cell_A": [[0.0, 5.368, 0.0], [-9.864, 0.0, 0.0], [0.0, 0.0, 50.4]], "symbols": "In N Al N N Al N In In N Al N N Al N In In N Al N N Al N In In N Al N N Al N In In N Al N N Al N In In N Al N N Al N In In N Al N N Al N In In N Al N N Al N In In N Al N N Al N In In N Al N N Al N In In N Al N N Al N In In N Al N N Al N In Ti Ge Ti Ti Ti Ti Ge Ti Ti Ge Ti Ti Ti Ti Ge Ti Ti Ge Ti Ti Ti Ti Ge Ti Ti Ge Ti Ti Ti Ti Ge Ti Ti Ge Ti Ti Ti Ti Ge Ti Ti Ge Ti Ti Ti Ti Ge Ti", "substrate_atoms": 96, "positions_from_the_learned_potential_A": [[-6.58, 5.17, 6.78], [-6.58, 3.13, 6.62], [-4.93, 2.66, 7.41], [-4.93, 0.78, 7.65], [-4.93, 3.48, 9.17], [-4.93, 5.35, 9.39], [-6.58, 0.51, 10.2], [-6.58, 2.69, 10.27], [-6.58, 5.36, 12.3], [-6.58, 3.18, 12.38], [-4.93, 2.67, 13.24], [-4.93, 0.8, 13.39], [-4.93, 3.48, 14.94], [-4.93, 5.36, 15.09], [-6.58, 0.5, 15.95], [-6.58, 2.68, 16.03], [-6.58, 5.36, 18.06], [-6.58, 3.18, 18.14], [-4.93, 2.67, 19.0], [-4.93, 0.8, 19.16], [-4.93, 3.48, 20.7], [-4.93, 5.36, 20.85], [-6.58, 0.5, 21.72], [-6.58, 2.68, 21.79], [-6.58, 5.36, 23.8], [-6.57, 3.19, 23.89], [-4.93, 2.65, 24.75], [-4.92, 0.78, 24.87], [-4.93, 3.45, 26.45], [-4.92, 5.33, 26.53], [-6.56, 0.5, 27.41], [-6.59, 3.0, 27.74], [-3.29, 5.17, 6.78], [-3.29, 3.13, 6.62], [-1.64, 2.66, 7.41], [-1.65, 0.78, 7.65], [-1.65, 3.48, 9.17], [-1.64, 5.35, 9.39], [-3.29, 0.51, 10.2], [-3.29, 2.69, 10.27], [-3.29, 5.36, 12.3], [-3.29, 3.18, 12.38], [-1.64, 2.67, 13.24], [-1.64, 0.8, 13.39], [-1.64, 3.48, 14.94], [-1.64, 5.36, 15.09], [-3.29, 0.5, 15.95], [-3.29, 2.68, 16.03], [-3.29, 5.36, 18.06], [-3.29, 3.18, 18.14], [-1.64, 2.67, 19.0], [-1.64, 0.8, 19.16], [-1.64, 3.48, 20.7], [-1.64, 5.36, 20.85], [-3.29, 0.5, 21.72], [-3.29, 2.68, 21.79], [-3.28, 5.35, 23.79], [-3.28, 3.17, 23.91], [-1.64, 2.66, 24.79], [-1.63, 0.78, 24.9], [-1.65, 3.45, 26.53], [-1.61, 5.35, 26.56], [-3.27, 0.46, 27.42], [-3.34, 2.65, 27.74], [-0.0, 5.17, 6.78], [-0.0, 3.13, 6.62], [-8.22, 2.66, 7.41], [-8.22, 0.78, 7.65], [-8.22, 3.48, 9.17], [-8.22, 5.35, 9.39], [-0.0, 0.51, 10.2], [-0.0, 2.69, 10.27], [0.0, 5.36, 12.3], [0.0, 3.18, 12.38], [-8.22, 2.67, 13.24], [-8.22, 0.8, 13.39], [-8.22, 3.48, 14.94], [-8.22, 5.36, 15.09], [0.0, 0.5, 15.95], [0.0, 2.68, 16.03], [0.0, 5.36, 18.06], [0.0, 3.18, 18.14], [-8.22, 2.67, 19.0], [-8.22, 0.8, 19.16], [-8.22, 3.48, 20.7], [-8.22, 5.36, 20.85], [0.0, 0.5, 21.72], [0.0, 2.68, 21.79], [-9.86, 5.36, 23.79], [-0.01, 3.19, 23.91], [-8.22, 2.68, 24.74], [-8.23, 0.81, 24.88], [-8.22, 3.54, 26.41], [-8.23, 0.04, 26.56], [-9.86, 0.56, 27.52], [-9.8, 2.9, 27.69], [-1.69, 2.71, 43.67], [-2.14, 0.13, 43.78], [-5.92, 3.71, 42.97], [-4.15, 1.44, 42.72], [-9.68, 0.0, 42.56], [-7.17, 1.33, 42.12], [-9.45, 2.67, 42.22], [-3.2, 4.01, 41.87], [-1.84, 1.4, 41.18], [-5.38, 5.22, 41.02], [-7.83, 4.13, 40.84], [-5.29, 2.57, 40.46], [-0.86, 4.32, 40.16], [-8.88, 1.2, 39.94], [-2.9, 2.89, 39.35], [-3.53, 0.19, 39.26], [-6.47, 0.17, 38.69], [-7.11, 2.88, 38.61], [-1.13, 1.18, 38.11], [-9.12, 4.35, 37.89], [-4.73, 2.67, 37.5], [-2.18, 4.13, 37.13], [-4.65, 5.32, 36.86], [-8.09, 1.37, 36.79], [-6.85, 4.05, 36.11], [-0.41, 2.63, 36.03], [-2.87, 1.45, 35.77], [-0.34, 5.31, 35.39], [-5.82, 1.66, 35.01], [-3.92, 3.87, 34.79], [-7.84, 0.16, 34.23], [-8.48, 2.81, 34.09], [-1.5, 2.92, 33.69], [-2.1, 0.25, 33.54], [-6.14, 3.96, 32.81], [-4.18, 1.79, 32.94], [-9.63, 4.93, 32.4], [-7.04, 1.41, 31.99], [-9.63, 2.12, 31.82], [-3.15, 4.08, 31.87], [-2.3, 1.55, 30.99], [-4.89, 0.28, 30.9], [-8.0, 3.48, 30.31], [-5.18, 2.94, 30.37], [-9.71, 0.6, 29.44], [-6.81, 0.48, 29.24], [-0.96, 3.79, 30.24], [-3.07, 5.1, 29.16]], "relaxed_positions_A": [[-6.58, 5.17, 6.78], [-6.58, 3.13, 6.62], [-4.93, 2.66, 7.41], [-4.93, 0.78, 7.65], [-4.93, 3.48, 9.17], [-4.93, 5.35, 9.39], [-6.58, 0.51, 10.2], [-6.58, 2.69, 10.27], [-6.58, 5.36, 12.3], [-6.58, 3.18, 12.38], [-4.93, 2.67, 13.24], [-4.93, 0.8, 13.39], [-4.93, 3.48, 14.94], [-4.93, 5.36, 15.09], [-6.58, 0.5, 15.95], [-6.58, 2.68, 16.03], [-6.58, 5.36, 18.06], [-6.58, 3.18, 18.14], [-4.93, 2.67, 19.0], [-4.93, 0.8, 19.16], [-4.93, 3.48, 20.7], [-4.93, 5.36, 20.85], [-6.58, 0.5, 21.72], [-6.58, 2.68, 21.79], [-6.57, 5.36, 23.81], [-6.55, 3.19, 23.89], [-4.92, 2.66, 24.78], [-4.91, 0.78, 24.88], [-4.9, 3.46, 26.47], [-4.91, 5.34, 26.55], [-6.55, 0.54, 27.41], [-6.59, 3.01, 27.74], [-3.29, 5.17, 6.78], [-3.29, 3.13, 6.62], [-1.64, 2.66, 7.41], [-1.65, 0.78, 7.65], [-1.65, 3.48, 9.17], [-1.64, 5.35, 9.39], [-3.29, 0.51, 10.2], [-3.29, 2.69, 10.27], [-3.29, 5.36, 12.3], [-3.29, 3.18, 12.38], [-1.64, 2.67, 13.24], [-1.64, 0.8, 13.39], [-1.64, 3.48, 14.94], [-1.64, 5.36, 15.09], [-3.29, 0.5, 15.95], [-3.29, 2.68, 16.03], [-3.29, 5.36, 18.06], [-3.29, 3.18, 18.14], [-1.64, 2.67, 19.0], [-1.64, 0.8, 19.16], [-1.64, 3.48, 20.7], [-1.64, 5.36, 20.85], [-3.29, 0.5, 21.72], [-3.29, 2.68, 21.79], [-3.26, 5.35, 23.81], [-3.26, 3.17, 23.92], [-1.62, 2.66, 24.82], [-1.62, 0.78, 24.91], [-1.62, 3.45, 26.55], [-1.59, 5.34, 26.58], [-3.26, 0.46, 27.41], [-3.3, 2.65, 27.77], [-0.0, 5.17, 6.78], [-0.0, 3.13, 6.62], [-8.22, 2.66, 7.41], [-8.22, 0.78, 7.65], [-8.22, 3.48, 9.17], [-8.22, 5.35, 9.39], [-0.0, 0.51, 10.2], [-0.0, 2.69, 10.27], [0.0, 5.36, 12.3], [0.0, 3.18, 12.38], [-8.22, 2.67, 13.24], [-8.22, 0.8, 13.39], [-8.22, 3.48, 14.94], [-8.22, 5.36, 15.09], [0.0, 0.5, 15.95], [0.0, 2.68, 16.03], [0.0, 5.36, 18.06], [0.0, 3.18, 18.14], [-8.22, 2.67, 19.0], [-8.22, 0.8, 19.16], [-8.22, 3.48, 20.7], [-8.22, 5.36, 20.85], [0.0, 0.5, 21.72], [0.0, 2.68, 21.79], [-9.85, 5.36, 23.8], [-0.0, 3.19, 23.9], [-8.2, 2.7, 24.75], [-8.21, 0.83, 24.87], [-8.19, 3.56, 26.39], [-8.22, 0.05, 26.55], [-9.84, 0.55, 27.51], [-9.75, 2.95, 27.74], [-1.74, 2.69, 43.71], [-2.19, 0.1, 43.82], [-5.97, 3.69, 43.01], [-4.2, 1.42, 42.77], [-9.74, -0.02, 42.61], [-7.22, 1.31, 42.16], [-9.5, 2.65, 42.27], [-3.25, 3.99, 41.91], [-1.89, 1.38, 41.23], [-5.43, 5.2, 41.07], [-7.88, 4.11, 40.89], [-5.35, 2.55, 40.5], [-0.91, 4.3, 40.21], [-8.93, 1.18, 39.99], [-2.95, 2.87, 39.4], [-3.58, 0.17, 39.31], [-6.53, 0.15, 38.74], [-7.16, 2.86, 38.65], [-1.19, 1.16, 38.16], [-9.17, 4.33, 37.93], [-4.78, 2.65, 37.54], [-2.23, 4.11, 37.18], [-4.7, 5.3, 36.91], [-8.14, 1.35, 36.84], [-6.9, 4.03, 36.15], [-0.46, 2.61, 36.07], [-2.92, 1.43, 35.81], [-0.39, 5.29, 35.44], [-5.87, 1.64, 35.05], [-3.97, 3.85, 34.83], [-7.87, 0.13, 34.26], [-8.53, 2.78, 34.14], [-1.55, 2.9, 33.7], [-2.15, 0.24, 33.59], [-6.17, 3.91, 32.83], [-4.24, 1.75, 32.99], [-9.67, 4.97, 32.45], [-7.13, 1.37, 31.95], [-9.68, 2.12, 31.83], [-3.27, 4.06, 31.95], [-2.36, 1.56, 31.02], [-4.95, 0.23, 30.91], [-8.06, 3.47, 30.32], [-5.23, 2.87, 30.42], [-9.68, 0.62, 29.39], [-6.87, 0.48, 29.23], [-1.06, 3.92, 30.37], [-3.07, 5.15, 29.17]], "largest_force_eV_per_A": 0.054}, "notes_on_the_results": {"warnings": ["The joined cell has rearranged, moving an atom of Ge in Ti₃Ge by 2.5 Å, and another search could end elsewhere."]}, "run_times": ["structure search with the learned potential PET-MAD and D3 (144 atoms): 320 s on 16 vCPUs (Intel Xeon).", "r²SCAN+rVV10 potentials and edges of a bulk crystal in our DFT code (8 atoms): 5 s on 16 vCPUs (AMD EPYC).", "HSE06 band edges of a bulk crystal in our DFT code (8 atoms): 9 s on 16 vCPUs (AMD EPYC).", "r²SCAN+rVV10 relaxation of a slab in our DFT code, 7 runs (48 to 144 atoms): 67 to 506 s each on 16 vCPUs (AMD EPYC, Intel Xeon).", "r²SCAN+rVV10 single point of a slab in our DFT code, 7 runs (48 to 144 atoms): 51 to 408 s each on 16 vCPUs (AMD EPYC)."]}